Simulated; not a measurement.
{"material": "Fm-3m Co₂FeAl(100) on P4/nmm NdSF(001)", "family": "metals on semiconductors and insulators", "design": {"substrate": "NdSF", "film": "Co2FeAl", "fit": 1}, "method": "One abrupt interface between two stoichiometric slabs in vacuum, at 0 K, with the film strained to the substrate. Indices are on the axes of each space group's standard setting. Each crystal was relaxed beforehand in r²SCAN+rVV10 in VASP. The learned potential PET-MAD ranked its faces and endings, and with D3 chose the arrangement, and but for magnetic metals and some other magnets set the film's thinning and inner displacements and each slab's far face, which DFT holds as they are. r²SCAN+rVV10 in our DFT code (PAW, 480 eV, dipole correction) relaxed up to 6 Å on each side of the interface, and the same atoms of each slab alone, for up to three pairs of endings. The values are those of the pair with the highest work of separation less the cost of its two cuts, which is the potential's less what the bare slabs gain in DFT. Band edges are those of the unstrained bulk crystals in HSE06, plus any spin–orbit shift from r²SCAN in VASP, lined up by the atoms' potentials in each slab's middle, and followed to the interface along any field there.", "check_against_measurements": {"summary": "The barriers were compared with published measurements on 249 pairs, whatever face was measured and with a pair's two barriers related by its measured gap, and were 0.45 eV off for electrons and 0.53 for holes (root mean square), with the largest misses on wide gaps. Their differences between two substrates under one metal beat predicting none, though for electrons only narrowly without the gaps of over 5 eV, but those between two metals on one substrate didn't: they were 0.44 eV off against 0.38, though 70% of those measured at 0.2 eV or more had the right sign. The works were compared with those of 62 pairs, mostly from liquid drops on ceramics or glass and then raised by 28% (the median by which the solid metals' calculated surface energies exceed their liquids' measured surface tensions), and were 0.76 J/m² too high on average, most of all on nitrides, SiC and diamond, and their differences were worse than predicting none (1.04 against 0.54 J/m²). The dipole is unchecked. Where two metals' barriers were calculated to differ by 0.65 eV or more, the measured difference was typically a third of that, so a ranking of metals is the calculation's, and may not hold in real contacts. The 25 electron barriers that were calculated at 0.6 eV or less, with 1.5 eV or more for holes, were 0.5 eV too low on average. About a fifth of the library was added after this comparison: most of its magnets, ordered alloys and semimetals, every crystal of over 24 atoms, and those with Pr, Nd or a noble gas. Eleven electron barriers with those metals, seven of them Cr's, were then 0.77 eV off, or 0.43 without Cr on BN, which was 2.2 eV too low. Three more were stopped unfinished.", "properties": {"electron barrier": {"bar": "missed, with an error in a change of substrate of 0.63 eV, against a bar of 0.40 and 1.31 for predicting no change", "least_change_taken_as_resolved": "0.65 eV"}, "hole barrier": {"bar": "missed, with an error in a change of substrate of 0.80 eV, against a bar of 0.40 and 1.71 for predicting no change", "least_change_taken_as_resolved": "0.8 eV"}}, "failed": {"a barrier's change between two metals on one substrate": "an error of 0.44 eV, against a bar of 0.40 and 0.38 for predicting no change", "work of separation": "an error in a change of 1.04 J/m², against a bar of 0.45 and 0.54 for predicting no change"}}, "known_limit": "Against measurements of liquid metals on crystals with a gap, this method's works of separation did worse than predicting no change. They are those of ideal, clean faces, and can be many times the measured ones, above all on diamond, SiC and nitrides.", "warnings": ["The 4f electrons of Nd are held in the core, as for a trivalent atom, by pslibrary's PAW files with an added f projector that was set by agreement with VASP.", "In real NdSF, 4f levels can lie inside this gap, which may then be narrower, and neither code has them.", "Nothing tests how far the two crystals would react in time, or whether this interface could be grown. Other faces, endings or oxygen contents can give very different values."], "caution": "Some of these results are doubtful; see the notes after them.", "substrate": {"formula": "NdSF", "space_group": "P4/nmm", "lattice_lengths_A": [3.932, 3.932, 6.899], "face": "(001)", "cells_in_the_ending": 1, "outer_planes_before_relaxing": "S, Nd at 0.9 Å, F₂ at 2.4 Å", "on_the_relaxed_bare_face": "each element's outermost atom lies at a depth of 0.0 Å for S, 0.9 Å for Nd and 2.5 Å for F", "hse06_gap_eV": 2.05, "r2scan_rvv10_gap_without_spin_orbit_coupling_eV": 1.61, "spin_orbit_coupling_included": true, "bare_ionisation_energy_eV": 6.93, "bare_electron_affinity_eV": 4.87}, "film": {"formula": "Co2FeAl", "space_group": "Fm-3m", "lattice_lengths_A": [5.644, 5.644, 5.644], "face": "(100)", "cells_in_the_ending": 1, "outer_planes_before_relaxing": "Co₂, FeAl at 1.4 Å, Co₂ at 2.8 Å", "on_the_relaxed_bare_face": "each element's outermost atom lies at a depth of 0.0 Å for Co, 1.5 Å for Al and 1.6 Å for Fe", "note": "The lattice lengths are the unstrained crystal's, and the bare levels the strained film's.", "bare_work_function_eV": 4.2}, "fit": "1 cell of Co₂FeAl(100) on 1 of NdSF(001), with [01-1] along [100], in 15.5 Å² and 38 atoms; the film is strained by −1.5% and −1.5% in the plane and +1.6% along its normal", "values": {"electron_barrier_eV": -0.06, "hole_barrier_eV": 2.11, "work_of_separation_J_per_m2": 2.54, "shortest_distance_across_A": 2.29, "interface_dipole_eV": -0.61}, "standard_errors": {"electron_barrier_eV": 0.2, "hole_barrier_eV": 0.2, "interface_dipole_eV": 0.2}, "definitions": {"electron_barrier_eV": "The substrate's conduction edge less the Fermi level.", "hole_barrier_eV": "The Fermi level less the substrate's valence edge.", "work_of_separation_J_per_m2": "The energy to part the interface into two relaxed slabs, with the film still strained.", "shortest_distance_across_A": "The shortest distance between an atom of the substrate and one of the film.", "interface_dipole_eV": "How far joining raises the film's levels against the substrate's, from where a common vacuum level puts them.", "standard_errors": "Rough allowances for tied endings, a field in a slab, charge in r²SCAN's bands or a semimetal's gap on the k-mesh. They aren't statistical, and leave out the method's own error."}, "search": ["the learned potential PET-MAD, with D3's dispersion, relaxed 32 placings of 2 pairs of endings, and has a work of separation of 2.10 J/m² for this one", "NdSF ends, before relaxing and in one cell of its face, in S, Nd at 0.9 Å, F₂ at 2.4 Å", "Co₂FeAl ends, before relaxing and in one cell of its face, in Co₂, FeAl at 1.4 Å, Co₂ at 2.8 Å", "the potential has no spin, and was given La in place of Nd, Ni in place of Co and Cr in place of Fe", "in the search, ferromagnetic Co₂FeAl kept its bulk's structure throughout"], "other_endings": ["in the same DFT with Co₂FeAl ending in FeAl, Co₂ at 1.4 Å, FeAl at 2.8 Å, which ranks 1.38 J/m² behind: electron barrier −0.03 eV, hole barrier 2.08 eV, dipole −0.71 eV and work of separation 1.17 J/m², with a bare work function of 4.14 eV for Co₂FeAl and Fe–S nearest across (its joined cell's furthest atom, of S, moved 0.10 Å; less sure, for charge in r²SCAN's own bands and a negative barrier)"], "bonding": "shortest distance across 2.29 Å (Co–S, the film's atom first); contacts within 1.17 times their covalent radii and 0.7 Å of both atoms' shortest: Co–S 25.9 per nm² at 2.29 Å, Fe–S 6.5 per nm² at 2.69 Å", "structure": {"cell_A": [[3.932, 0.0, 0.0], [0.0, 3.932, 0.0], [0.0, 0.0, 48.0]], "symbols": "S Nd F F Nd S S Nd F F Nd S S Nd F F Nd S Fe Al Co Co Fe Al Co Co Fe Al Co Co Fe Al Co Co Fe Al Co Co", "substrate_atoms": 18, "positions_from_the_learned_potential_A": [[1.97, 3.93, 7.21], [0.01, 1.96, 8.17], [0.01, 3.93, 9.83], [1.97, 1.96, 9.83], [1.97, 3.93, 11.47], [0.0, 1.97, 12.36], [1.97, 0.0, 14.42], [0.0, 1.97, 15.27], [0.0, 0.0, 16.84], [1.97, 1.97, 16.84], [1.97, 0.0, 18.41], [0.0, 1.97, 19.26], [1.97, 0.0, 21.32], [0.0, 1.96, 22.15], [0.0, 3.92, 23.89], [1.97, 1.96, 23.89], [1.97, 3.93, 25.42], [0.0, 1.96, 26.58], [0.0, 1.96, 40.79], [1.97, 3.93, 40.79], [0.0, 3.93, 39.35], [1.97, 1.96, 39.35], [1.97, 3.93, 37.92], [0.0, 1.96, 37.92], [1.97, 1.96, 36.48], [0.0, 3.93, 36.48], [0.0, 1.96, 35.05], [1.97, 3.93, 35.05], [0.0, 3.93, 33.62], [1.97, 1.96, 33.62], [1.97, 3.93, 32.18], [0.0, 1.96, 32.18], [1.97, 1.96, 30.75], [0.0, 3.93, 30.75], [0.0, 1.96, 29.32], [1.97, 3.93, 29.32], [0.0, 3.93, 27.88], [1.97, 1.96, 27.88]], "relaxed_positions_A": [[1.97, 3.93, 7.21], [0.01, 1.96, 8.17], [0.01, 3.93, 9.83], [1.97, 1.96, 9.83], [1.97, 3.93, 11.47], [0.0, 1.97, 12.36], [1.97, 0.0, 14.42], [0.0, 1.97, 15.27], [0.0, 0.0, 16.84], [1.97, 1.97, 16.84], [1.97, 0.0, 18.41], [0.0, 1.97, 19.26], [1.97, 0.0, 21.32], [-0.0, 1.97, 22.2], [-0.0, 3.93, 23.82], [1.97, 1.97, 23.82], [1.96, 3.93, 25.41], [-0.0, 1.97, 26.56], [-0.0, 1.97, 40.7], [1.96, 3.93, 40.7], [-0.0, 3.93, 39.27], [1.96, 1.97, 39.27], [1.96, 3.93, 37.84], [-0.0, 1.97, 37.84], [1.96, 1.97, 36.4], [-0.0, 3.93, 36.4], [-0.0, 1.97, 34.97], [1.96, 3.93, 34.97], [-0.0, 3.93, 33.54], [1.96, 1.97, 33.54], [1.96, 3.93, 32.11], [-0.0, 1.97, 32.11], [1.96, 1.97, 30.64], [-0.0, 3.93, 30.64], [-0.0, 1.97, 29.25], [1.96, 3.93, 29.19], [-0.0, 3.93, 27.74], [1.96, 1.97, 27.74]], "largest_force_eV_per_A": 0.038}, "notes_on_the_results": {"warnings": ["The Fermi level has reached r²SCAN's own conduction band, whose carriers hold it back, so the barriers are less sure. The edges are read just behind the relaxed atoms.", "A negative barrier's size isn't reliable, since the edges were corrected after the charge had settled, and the k-mesh misses the band's extremum. It means that there is little or no barrier, and that the other is about the gap."]}, "run_times": ["structure search with the learned potential PET-MAD and D3 (38 atoms): 86 s on 16 vCPUs (AMD EPYC).", "r²SCAN+rVV10 potentials and edges of a bulk crystal in our DFT code (6 atoms): 4 s on 16 vCPUs (AMD EPYC).", "HSE06 band edges of a bulk crystal in our DFT code (6 atoms): 16 s on 16 vCPUs (AMD EPYC).", "r²SCAN+rVV10 relaxation of a slab in our DFT code, 5 runs (18 to 38 atoms): 26 to 300 s each on 16 vCPUs (AMD EPYC, Intel Xeon).", "r²SCAN+rVV10 single point of a slab in our DFT code, 5 runs (18 to 38 atoms): 12 to 332 s each on 16 vCPUs (AMD EPYC, Intel Xeon)."]}